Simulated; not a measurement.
{"material": "P2₁3 PtAl(100) on R-3 MgTiO₃(10-14)", "family": "metals on semiconductors and insulators", "design": {"substrate": "MgTiO3", "film": "PtAl", "fit": 1}, "method": "One abrupt interface between two stoichiometric slabs in vacuum, at 0 K, with the film strained to the substrate. Indices are on the axes of each space group's standard setting. Each crystal was relaxed beforehand in r²SCAN+rVV10 in VASP. The learned potential PET-MAD ranked its faces and endings, and with D3 chose the arrangement, and but for magnetic metals and some other magnets set the film's thinning and inner displacements and each slab's far face, which DFT holds as they are. r²SCAN+rVV10 in our DFT code (PAW, 480 eV, dipole correction) relaxed up to 6 Å on each side of the interface, and the same atoms of each slab alone, for up to three pairs of endings. The values are those of the pair with the highest work of separation less the cost of its two cuts, which is the potential's less what the bare slabs gain in DFT. Band edges are those of the unstrained bulk crystals in HSE06, plus any spin–orbit shift from r²SCAN in VASP, lined up by the atoms' potentials in each slab's middle, and followed to the interface along any field there.", "check_against_measurements": {"summary": "The barriers were compared with published measurements on 249 pairs, whatever face was measured and with a pair's two barriers related by its measured gap, and were 0.45 eV off for electrons and 0.53 for holes (root mean square), with the largest misses on wide gaps. Their differences between two substrates under one metal beat predicting none, though for electrons only narrowly without the gaps of over 5 eV, but those between two metals on one substrate didn't: they were 0.44 eV off against 0.38, though 70% of those measured at 0.2 eV or more had the right sign. The works were compared with those of 62 pairs, mostly from liquid drops on ceramics or glass and then raised by 28% (the median by which the solid metals' calculated surface energies exceed their liquids' measured surface tensions), and were 0.76 J/m² too high on average, most of all on nitrides, SiC and diamond, and their differences were worse than predicting none (1.04 against 0.54 J/m²). The dipole is unchecked. Where two metals' barriers were calculated to differ by 0.65 eV or more, the measured difference was typically a third of that, so a ranking of metals is the calculation's, and may not hold in real contacts. The 25 electron barriers that were calculated at 0.6 eV or less, with 1.5 eV or more for holes, were 0.5 eV too low on average. About a fifth of the library was added after this comparison: most of its magnets, ordered alloys and semimetals, every crystal of over 24 atoms, and those with Pr, Nd or a noble gas. Eleven electron barriers with those metals, seven of them Cr's, were then 0.77 eV off, or 0.43 without Cr on BN, which was 2.2 eV too low. Three more were stopped unfinished.", "properties": {"electron barrier": {"bar": "missed, with an error in a change of substrate of 0.63 eV, against a bar of 0.40 and 1.31 for predicting no change", "least_change_taken_as_resolved": "0.65 eV"}, "hole barrier": {"bar": "missed, with an error in a change of substrate of 0.80 eV, against a bar of 0.40 and 1.71 for predicting no change", "least_change_taken_as_resolved": "0.8 eV"}}, "failed": {"a barrier's change between two metals on one substrate": "an error of 0.44 eV, against a bar of 0.40 and 0.38 for predicting no change", "work of separation": "an error in a change of 1.04 J/m², against a bar of 0.45 and 0.54 for predicting no change"}}, "known_limit": "Against measurements of liquid metals on crystals with a gap, this method's works of separation did worse than predicting no change. They are those of ideal, clean faces, and can be many times the measured ones, above all on diamond, SiC and nitrides. Our DFT code often warns that a k-mesh, which is shifted off Γ, lacks the crystal's symmetry. For 107 bulk crystals with that warning, the HSE06 gaps were within 0.1 eV of VASP's. Its effect on the slabs is untested.", "warnings": ["Nothing tests how far the two crystals would react in time, or whether this interface could be grown. Other faces, endings or oxygen contents can give very different values."], "caution": "Some of these results are doubtful; see the notes after them.", "substrate": {"formula": "MgTiO3", "space_group": "R-3", "lattice_lengths_A": [5.045, 5.045, 13.805], "face": "(10-14)", "cells_in_the_ending": 1, "outer_planes_before_relaxing": "O, O₂ at 0.7 Å, MgTi at 1.1 Å, MgTi at 1.5 Å (the cut goes through a plane of O₂, and leaves it partly filled, with O)", "on_the_relaxed_bare_face": "each element's outermost atom lies at a depth of 0.0 Å for O, 1.0 Å for Ti and 1.1 Å for Mg", "hse06_gap_eV": 5.27, "r2scan_rvv10_gap_without_spin_orbit_coupling_eV": 4.02, "spin_orbit_coupling_included": false, "bare_ionisation_energy_eV": 8.4, "bare_electron_affinity_eV": 3.14}, "film": {"formula": "PtAl", "space_group": "P2_13", "lattice_lengths_A": [4.869, 4.869, 4.869], "face": "(100)", "cells_in_the_ending": 1, "outer_planes_before_relaxing": "PtAl, PtAl at 0.9 Å, PtAl at 2.4 Å", "on_the_relaxed_bare_face": "each element's outermost atom lies at a depth of 0.0 Å for Al and 0.0 Å for Pt", "note": "The lattice lengths are the unstrained crystal's, and the bare levels the strained film's.", "bare_work_function_eV": 4.62}, "fit": "3 cells of PtAl(100) on 2 of MgTiO₃(10-14), with [010] along [1-210], in 74.9 Å² and 200 atoms; the film is strained by +3.6% and +1.6% in the plane and −2.1% along its normal", "values": {"electron_barrier_eV": 0.81, "hole_barrier_eV": 4.46, "work_of_separation_J_per_m2": 1.02, "shortest_distance_across_A": 1.81, "interface_dipole_eV": 0.68}, "standard_errors": {}, "definitions": {"electron_barrier_eV": "The substrate's conduction edge less the Fermi level.", "hole_barrier_eV": "The Fermi level less the substrate's valence edge.", "work_of_separation_J_per_m2": "The energy to part the interface into two relaxed slabs, with the film still strained.", "shortest_distance_across_A": "The shortest distance between an atom of the substrate and one of the film.", "interface_dipole_eV": "How far joining raises the film's levels against the substrate's, from where a common vacuum level puts them."}, "search": ["the learned potential PET-MAD, with D3's dispersion, relaxed 32 placings, and has a work of separation of 1.32 J/m² for this one", "MgTiO₃ ends, before relaxing and in one cell of its face, in O, O₂ at 0.7 Å, MgTi at 1.1 Å, MgTi at 1.5 Å (the cut goes through a plane of O₂, and leaves it partly filled, with O)", "PtAl ends, before relaxing and in one cell of its face, in PtAl, PtAl at 0.9 Å, PtAl at 2.4 Å", "PtAl is chiral, and the search may have laid it in either hand"], "other_endings": [], "bonding": "shortest distance across 1.81 Å (Al–O, the film's atom first); contacts within 1.17 times their covalent radii and 0.7 Å of both atoms' shortest: Al–O 5.3 per nm² at 1.81–1.99 Å, Pt–Mg 1.3 per nm² at 2.76 Å, Pt–Ti 2.7 per nm² at 3.05–3.13 Å", "structure": {"cell_A": [[5.045, 0.0, 0.0], [0.0, 14.847, 0.0], [0.0, 0.0, 44.8]], "symbols": "O O O Mg Ti Ti Mg O O O O O O Mg Ti Ti Mg O O O O O O Mg Ti Ti Mg O O O O O O Mg Ti Ti Mg O O O O O O Mg Ti Ti Mg O O O O O O Mg Ti Ti Mg O O O O O O Mg Ti Ti Mg O O O O O O Mg Ti Ti Mg O O O O O O Mg Ti Ti Mg O O O O O O Mg Ti Ti Mg O O O O O O Mg Ti Ti Mg O O O O O O Mg Ti Ti Mg O O O O O O Mg Ti Ti Mg O O O O O O Mg Ti Ti Mg O O O Pt Al Al Pt Pt Al Al Pt Pt Al Al Pt Pt Al Al Pt Pt Al Al Pt Pt Al Al Pt Pt Al Al Pt Pt Al Al Pt Pt Al Al Pt Pt Al Al Pt Pt Al Al Pt Pt Al Al Pt Pt Al Al Pt Pt Al Al Pt Pt Al Al Pt", "substrate_atoms": 140, "positions_from_the_learned_potential_A": [[1.51, 0.13, 7.25], [0.62, 4.9, 7.93], [4.23, 1.17, 7.9], [0.09, 2.91, 8.37], [0.16, 6.67, 8.23], [2.6, 0.72, 8.55], [2.42, 4.56, 8.81], [3.39, 6.3, 8.87], [1.93, 2.53, 8.92], [1.0, 7.2, 9.75], [4.06, 3.64, 9.89], [3.24, 0.96, 10.63], [1.68, 4.57, 10.7], [2.54, 6.42, 10.94], [2.54, 2.63, 10.94], [0.0, 4.19, 11.39], [0.01, 0.45, 11.39], [0.85, 2.29, 11.65], [4.35, 5.88, 11.71], [3.52, 3.23, 12.42], [1.54, 7.03, 12.61], [0.7, 4.38, 13.34], [4.2, 0.55, 13.35], [0.0, 2.38, 13.66], [5.04, 6.08, 13.67], [2.52, 0.18, 14.09], [2.52, 3.89, 14.1], [3.36, 5.71, 14.4], [1.83, 1.89, 14.41], [0.98, 6.66, 15.15], [4.06, 3.03, 15.31], [3.22, 0.38, 16.05], [1.68, 3.98, 16.06], [2.52, 5.8, 16.36], [2.52, 2.09, 16.37], [0.0, 3.61, 16.79], [5.04, 7.31, 16.8], [0.84, 1.72, 17.11], [4.35, 5.31, 17.12], [3.51, 2.67, 17.85], [1.54, 6.46, 18.02], [0.7, 3.81, 18.76], [4.2, 7.4, 18.77], [0.0, 1.81, 19.07], [5.04, 5.51, 19.08], [2.52, 7.04, 19.5], [2.52, 3.32, 19.51], [3.36, 5.15, 19.81], [1.83, 1.32, 19.83], [0.99, 6.1, 20.57], [4.05, 2.46, 20.78], [3.22, 7.25, 21.5], [1.67, 3.42, 21.52], [2.51, 5.26, 21.79], [2.53, 1.51, 21.8], [0.02, 3.02, 22.22], [0.0, 6.76, 22.21], [0.82, 1.15, 22.5], [4.36, 4.75, 22.54], [3.42, 2.05, 23.36], [1.52, 5.98, 23.47], [0.59, 3.16, 24.21], [4.1, 6.83, 24.34], [4.98, 1.21, 24.44], [4.88, 4.91, 24.45], [2.38, 6.46, 25.02], [2.36, 2.67, 25.05], [3.29, 4.49, 25.15], [1.7, 0.62, 25.24], [1.03, 5.27, 25.84], [1.51, 7.56, 7.25], [0.62, 12.32, 7.93], [4.23, 8.6, 7.9], [0.09, 10.33, 8.37], [0.16, 14.09, 8.23], [2.6, 8.15, 8.55], [2.42, 11.98, 8.81], [3.39, 13.73, 8.87], [1.93, 9.95, 8.92], [1.0, 14.62, 9.75], [4.06, 11.06, 9.89], [3.24, 8.38, 10.63], [1.68, 11.99, 10.7], [2.54, 13.85, 10.94], [2.54, 10.05, 10.94], [0.0, 11.61, 11.39], [0.01, 7.88, 11.39], [0.85, 9.71, 11.65], [4.35, 13.31, 11.71], [3.52, 10.65, 12.42], [1.54, 14.45, 12.61], [0.7, 11.8, 13.34], [4.2, 7.97, 13.35], [0.0, 9.8, 13.66], [5.04, 13.5, 13.67], [2.52, 7.6, 14.09], [2.52, 11.31, 14.1], [3.36, 13.14, 14.4], [1.83, 9.31, 14.41], [0.98, 14.08, 15.15], [4.06, 10.45, 15.31], [3.22, 7.81, 16.05], [1.68, 11.4, 16.06], [2.52, 13.23, 16.36], [2.52, 9.51, 16.37], [0.0, 11.03, 16.79], [5.04, 14.74, 16.8], [0.84, 9.14, 17.11], [4.35, 12.74, 17.12], [3.51, 10.09, 17.85], [1.54, 13.88, 18.02], [0.7, 11.23, 18.76], [4.2, 14.83, 18.77], [0.0, 9.23, 19.07], [5.04, 12.94, 19.08], [2.52, 14.46, 19.5], [2.52, 10.74, 19.51], [3.36, 12.57, 19.81], [1.83, 8.74, 19.83], [1.0, 13.51, 20.55], [4.06, 9.87, 20.76], [3.22, 14.67, 21.47], [1.68, 10.81, 21.5], [2.55, 12.64, 21.71], [2.51, 8.93, 21.8], [0.0, 10.45, 22.21], [0.01, 14.16, 22.15], [0.83, 8.58, 22.56], [4.37, 12.15, 22.53], [3.49, 9.51, 23.31], [1.58, 13.28, 23.35], [0.7, 10.67, 24.21], [4.26, 14.24, 24.08], [4.96, 8.67, 24.53], [0.05, 12.39, 24.47], [2.59, 13.82, 24.76], [2.52, 10.28, 24.87], [3.41, 12.08, 25.14], [1.66, 8.23, 25.44], [1.06, 13.1, 25.9], [1.24, 1.93, 37.5], [3.68, 2.78, 37.55], [1.25, 4.38, 36.87], [3.8, 0.32, 36.78], [4.71, 2.83, 35.21], [2.24, 1.86, 35.25], [4.72, 0.33, 34.4], [2.17, 4.34, 34.39], [1.22, 1.86, 32.9], [3.74, 2.81, 32.9], [1.17, 4.32, 32.07], [3.73, 0.32, 31.98], [4.68, 2.75, 30.55], [2.18, 1.81, 30.49], [4.72, 0.31, 29.56], [2.15, 4.31, 29.78], [1.24, 2.04, 28.1], [3.75, 2.82, 28.14], [1.01, 4.47, 27.45], [3.69, 0.41, 27.31], [1.24, 11.82, 37.5], [3.68, 12.67, 37.55], [1.25, 14.27, 36.87], [3.8, 10.21, 36.78], [4.71, 12.73, 35.21], [2.24, 11.76, 35.25], [4.72, 10.23, 34.4], [2.17, 14.24, 34.39], [1.22, 11.75, 32.9], [3.74, 12.71, 32.9], [1.23, 14.24, 31.97], [3.76, 10.28, 31.99], [4.72, 12.72, 30.48], [2.2, 11.8, 30.45], [4.8, 10.22, 29.63], [2.07, 14.22, 29.43], [1.23, 11.54, 28.08], [3.75, 12.63, 28.07], [1.03, 14.68, 26.87], [3.94, 10.0, 27.22], [1.24, 6.87, 37.5], [3.68, 7.72, 37.55], [1.25, 9.33, 36.87], [3.8, 5.26, 36.78], [4.71, 7.78, 35.21], [2.24, 6.81, 35.25], [4.72, 5.28, 34.4], [2.17, 9.29, 34.39], [1.22, 6.8, 32.9], [3.74, 7.76, 32.9], [1.24, 9.32, 32.02], [3.74, 5.28, 32.06], [4.72, 7.81, 30.58], [2.26, 6.85, 30.62], [4.74, 5.3, 29.77], [2.27, 9.28, 29.68], [1.29, 6.83, 28.39], [3.85, 7.73, 28.13], [1.36, 9.04, 27.15], [3.6, 5.31, 27.6]], "relaxed_positions_A": [[1.51, 0.13, 7.25], [0.62, 4.9, 7.93], [4.23, 1.17, 7.9], [0.09, 2.91, 8.37], [0.16, 6.67, 8.23], [2.6, 0.72, 8.55], [2.42, 4.56, 8.81], [3.39, 6.3, 8.87], [1.93, 2.53, 8.92], [1.0, 7.2, 9.75], [4.06, 3.64, 9.89], [3.24, 0.96, 10.63], [1.68, 4.57, 10.7], [2.54, 6.42, 10.94], [2.54, 2.63, 10.94], [0.0, 4.19, 11.39], [0.01, 0.45, 11.39], [0.85, 2.29, 11.65], [4.35, 5.88, 11.71], [3.52, 3.23, 12.42], [1.54, 7.03, 12.61], [0.7, 4.38, 13.34], [4.2, 0.55, 13.35], [0.0, 2.38, 13.66], [5.04, 6.08, 13.67], [2.52, 0.18, 14.09], [2.52, 3.89, 14.1], [3.36, 5.71, 14.4], [1.83, 1.89, 14.41], [0.98, 6.66, 15.15], [4.06, 3.03, 15.31], [3.22, 0.38, 16.05], [1.68, 3.98, 16.06], [2.52, 5.8, 16.36], [2.52, 2.09, 16.37], [0.0, 3.61, 16.79], [5.04, 7.31, 16.8], [0.84, 1.72, 17.11], [4.35, 5.31, 17.12], [3.51, 2.67, 17.85], [1.54, 6.46, 18.02], [0.7, 3.81, 18.76], [4.2, 7.4, 18.77], [0.0, 1.81, 19.07], [5.04, 5.51, 19.08], [2.52, 7.04, 19.5], [2.52, 3.32, 19.51], [3.36, 5.15, 19.81], [1.83, 1.32, 19.83], [0.98, 6.1, 20.56], [4.05, 2.45, 20.76], [3.22, 7.25, 21.48], [1.67, 3.42, 21.5], [2.5, 5.26, 21.81], [2.54, 1.51, 21.81], [0.03, 3.02, 22.22], [-0.0, 6.77, 22.22], [0.82, 1.15, 22.47], [4.35, 4.75, 22.5], [3.42, 2.05, 23.34], [1.5, 5.98, 23.47], [0.59, 3.16, 24.17], [4.09, 6.82, 24.31], [5.01, 1.21, 24.43], [4.87, 4.92, 24.43], [2.37, 6.46, 25.03], [2.35, 2.67, 25.07], [3.29, 4.48, 25.15], [1.72, 0.64, 25.23], [1.0, 5.24, 25.82], [1.51, 7.56, 7.25], [0.62, 12.32, 7.93], [4.23, 8.6, 7.9], [0.09, 10.33, 8.37], [0.16, 14.09, 8.23], [2.6, 8.15, 8.55], [2.42, 11.98, 8.81], [3.39, 13.73, 8.87], [1.93, 9.95, 8.92], [1.0, 14.62, 9.75], [4.06, 11.06, 9.89], [3.24, 8.38, 10.63], [1.68, 11.99, 10.7], [2.54, 13.85, 10.94], [2.54, 10.05, 10.94], [0.0, 11.61, 11.39], [0.01, 7.88, 11.39], [0.85, 9.71, 11.65], [4.35, 13.31, 11.71], [3.52, 10.65, 12.42], [1.54, 14.45, 12.61], [0.7, 11.8, 13.34], [4.2, 7.97, 13.35], [0.0, 9.8, 13.66], [5.04, 13.5, 13.67], [2.52, 7.6, 14.09], [2.52, 11.31, 14.1], [3.36, 13.14, 14.4], [1.83, 9.31, 14.41], [0.98, 14.08, 15.15], [4.06, 10.45, 15.31], [3.22, 7.81, 16.05], [1.68, 11.4, 16.06], [2.52, 13.23, 16.36], [2.52, 9.51, 16.37], [0.0, 11.03, 16.79], [5.04, 14.74, 16.8], [0.84, 9.14, 17.11], [4.35, 12.74, 17.12], [3.51, 10.09, 17.85], [1.54, 13.88, 18.02], [0.7, 11.23, 18.76], [4.2, 14.83, 18.77], [0.0, 9.23, 19.07], [5.04, 12.94, 19.08], [2.52, 14.46, 19.5], [2.52, 10.74, 19.51], [3.36, 12.57, 19.81], [1.83, 8.74, 19.83], [0.99, 13.5, 20.54], [4.06, 9.88, 20.75], [3.22, 14.66, 21.45], [1.68, 10.81, 21.49], [2.55, 12.63, 21.74], [2.51, 8.94, 21.82], [0.0, 10.46, 22.22], [0.02, 14.15, 22.17], [0.84, 8.58, 22.55], [4.38, 12.15, 22.51], [3.49, 9.51, 23.32], [1.57, 13.28, 23.36], [0.7, 10.67, 24.2], [4.26, 14.26, 24.09], [4.98, 8.66, 24.54], [0.06, 12.4, 24.5], [2.6, 13.85, 24.78], [2.52, 10.29, 24.91], [3.41, 12.09, 25.13], [1.68, 8.23, 25.44], [1.05, 13.12, 25.92], [1.25, 1.93, 37.52], [3.69, 2.78, 37.57], [1.27, 4.38, 36.89], [3.81, 0.32, 36.81], [4.72, 2.83, 35.23], [2.25, 1.86, 35.27], [4.74, 0.33, 34.42], [2.19, 4.34, 34.41], [1.24, 1.86, 32.92], [3.76, 2.81, 32.92], [1.19, 4.33, 32.09], [3.75, 0.32, 32.02], [4.7, 2.75, 30.56], [2.19, 1.82, 30.5], [4.74, 0.31, 29.61], [2.15, 4.3, 29.79], [1.23, 2.06, 28.12], [3.77, 2.83, 28.14], [0.99, 4.5, 27.46], [3.7, 0.4, 27.36], [1.25, 11.82, 37.52], [3.69, 12.67, 37.57], [1.27, 14.28, 36.89], [3.81, 10.21, 36.81], [4.72, 12.73, 35.23], [2.25, 11.76, 35.27], [4.74, 10.23, 34.42], [2.19, 14.24, 34.41], [1.24, 11.76, 32.92], [3.76, 12.71, 32.92], [1.24, 14.24, 32.0], [3.76, 10.27, 32.04], [4.74, 12.72, 30.5], [2.23, 11.81, 30.48], [4.8, 10.22, 29.69], [2.1, 14.24, 29.5], [1.25, 11.54, 28.16], [3.73, 12.62, 28.08], [1.06, 14.69, 26.93], [3.93, 10.05, 27.27], [1.25, 6.88, 37.52], [3.69, 7.73, 37.57], [1.27, 9.33, 36.89], [3.81, 5.27, 36.81], [4.72, 7.78, 35.23], [2.25, 6.81, 35.27], [4.74, 5.28, 34.42], [2.19, 9.29, 34.41], [1.24, 6.81, 32.92], [3.76, 7.76, 32.92], [1.24, 9.32, 32.05], [3.75, 5.28, 32.09], [4.73, 7.8, 30.6], [2.27, 6.85, 30.64], [4.73, 5.28, 29.78], [2.28, 9.26, 29.72], [1.29, 6.85, 28.41], [3.85, 7.75, 28.14], [1.34, 9.06, 27.19], [3.57, 5.35, 27.61]], "largest_force_eV_per_A": 0.03}, "notes_on_the_results": {"warnings": ["MgTiO₃'s bare levels, and so the dipole, are those of its partly filled plane, and may be far from a real surface's. So may the line-up, where the crystals hardly bond."]}, "run_times": ["structure search with the learned potential PET-MAD and D3 (200 atoms): 384 s on 16 vCPUs (AMD EPYC).", "r²SCAN+rVV10 potentials and edges of a bulk crystal in our DFT code (10 atoms): 5 s on 16 vCPUs (AMD EPYC).", "HSE06 band edges of a bulk crystal in our DFT code (10 atoms): 7 s on 16 vCPUs (AMD EPYC).", "r²SCAN+rVV10 relaxation of a slab in our DFT code, 3 runs (60 to 200 atoms): 137 to 644 s each on 16 vCPUs (Intel Xeon).", "r²SCAN+rVV10 single point of a slab in our DFT code, 3 runs (60 to 200 atoms): 39 to 412 s each on 16 vCPUs (Intel Xeon)."]}